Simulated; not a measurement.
{"material": "amorphous Sb₁₁Ge₈Te₆₉.₇Se₁₁.₃", "family": "chalcogenide glasses", "design": {"Ge": 8, "As": 0, "Sb": 11, "Si": 0, "Ga": 0, "chalcogens": {"Te": 86, "Se": 14}}, "nominal_atomic_percent": {"Sb": 11, "Ge": 8, "Te": 69.66, "Se": 11.34}, "method": "One small cell of this glass, which a learned potential quenched from the melt. r²SCAN-D3 in the DFT code relaxed the atoms without spin, in a cell whose volume the potential had set, and HSE06 was run on the result. A gap lies between a cell's highest filled and lowest empty levels at Γ. The gap without tail states leaves about four orbitals per hundred atoms out of each band. The formation energy is from the elements' crystals, with no correction. The quench is many orders of magnitude faster than any real melt's, and the glass has no hydrogen or pores, so a deposited film may be denser or lighter. This composition may crystallise or unmix when it is really melted. In tests r²SCAN-D3 lowered the potential's resting cells by 20 to 75 meV/atom, so the potential's structures are approximate.", "check_against_measurements": "None of these values has been checked against measurements.", "atoms_in_the_cell": {"Ge": 6, "Sb": 8, "Se": 9, "Te": 54}, "shows_crystalline_order": false, "formation_energy_ev_per_atom": 0.035, "r2scan_gap_ev": 0.264, "r2scan_gap_without_tail_states_ev": 0.933, "hse06_gap_ev": 0.388, "hse06_gap_without_tail_states_ev": 1.237, "relaxation": {"converged": true, "steps": 32, "energy_change_ev": -3.295, "largest_force_left_ev_per_angstrom": 0.057}, "structure_from_the_learned_potential": {"cubic_cell_side_angstrom": 13.895, "positions_angstrom": {"Ge": [[13.802, 9.637, 7.361], [5.663, 3.554, 6.078], [5.495, 2.314, 9.496], [3.226, 13.647, 10.947], [5.95, 10.469, 4.09], [4.735, 13.477, 13.013]], "Sb": [[2.454, 3.914, 11.115], [2.696, 10.837, 1.538], [5.99, 6.984, 3.454], [7.422, 11.765, 1.019], [8.931, 0.636, 10.857], [8.22, 4.643, 11.633], [11.363, 8.586, 1.191], [12.14, 4.741, 1.935]], "Se": [[12.614, 8.825, 9.262], [0.38, 5.427, 3.296], [12.341, 6.505, 0.018], [6.323, 1.276, 5.839], [7.873, 2.522, 9.231], [4.198, 8.916, 3.63], [6.179, 8.424, 7.137], [5.912, 12.553, 2.998], [4.347, 3.847, 8.073]], "Te": [[10.934, 0.554, 8.767], [1.771, 2.008, 6.038], [1.083, 12.697, 0.037], [7.456, 12.182, 9.916], [10.36, 2.679, 12.777], [5.404, 2.666, 2.09], [4.122, 4.241, 4.016], [8.029, 3.558, 2.571], [2.803, 7.546, 9.022], [8.032, 9.066, 3.433], [12.184, 3.929, 10.822], [9.508, 12.665, 5.68], [12.76, 10.398, 13.287], [12.662, 12.709, 9.927], [9.566, 10.621, 10.881], [10.009, 10.336, 7.248], [4.666, 13.828, 8.774], [8.397, 6.0, 0.45], [5.622, 6.721, 0.635], [0.584, 11.411, 3.564], [8.569, 1.527, 4.555], [3.957, 10.149, 9.334], [6.042, 10.932, 6.639], [10.022, 3.983, 6.878], [1.644, 8.322, 0.698], [11.297, 0.195, 1.739], [2.483, 11.965, 5.412], [3.323, 7.394, 12.463], [13.688, 2.534, 0.365], [0.134, 4.971, 8.706], [2.093, 11.248, 11.043], [13.238, 2.936, 6.978], [0.823, 1.737, 3.435], [6.248, 6.689, 10.699], [4.991, 2.911, 11.998], [10.216, 6.369, 3.58], [10.715, 12.314, 12.896], [0.59, 7.877, 10.843], [1.71, 4.452, 13.798], [3.15, 0.509, 1.008], [5.147, 10.826, 13.375], [10.356, 5.982, 10.363], [11.394, 6.316, 6.074], [7.569, 5.291, 6.418], [7.966, 8.083, 9.042], [9.068, 8.639, 13.337], [7.176, 0.465, 13.709], [0.223, 8.003, 3.386], [0.528, 12.203, 7.536], [10.208, 11.863, 3.05], [11.968, 1.7, 4.098], [11.979, 9.542, 5.454], [1.646, 7.933, 6.474], [1.179, 1.423, 10.811]]}}, "structure_relaxed_by_dft": {"cubic_cell_side_angstrom": 13.895, "positions_angstrom": {"Ge": [[13.545, 9.516, 7.091], [5.525, 3.771, 5.995], [5.413, 2.363, 9.409], [3.292, 13.733, 11.346], [6.166, 10.239, 4.074], [4.688, 13.359, 13.451]], "Sb": [[2.4, 4.156, 11.326], [3.05, 10.36, 1.584], [6.276, 6.527, 3.33], [7.845, 11.643, 1.401], [8.616, 0.672, 10.785], [8.352, 4.539, 11.583], [10.969, 8.567, 0.876], [12.005, 4.759, 1.944]], "Se": [[12.524, 8.446, 8.89], [0.126, 5.588, 3.407], [12.14, 6.494, 13.793], [6.017, 1.45, 5.564], [7.754, 2.365, 8.961], [4.483, 8.584, 3.647], [5.897, 8.789, 7.466], [5.922, 12.357, 3.069], [4.036, 3.619, 7.903]], "Te": [[10.892, 0.073, 9.192], [2.309, 0.894, 5.782], [1.08, 12.511, 0.599], [7.075, 12.133, 10.235], [10.396, 2.619, 12.74], [5.563, 2.627, 1.752], [4.165, 4.593, 3.823], [8.041, 3.592, 2.665], [2.655, 7.769, 8.658], [8.345, 9.252, 3.125], [12.266, 3.777, 10.899], [9.877, 13.164, 6.749], [12.772, 10.313, 13.408], [13.596, 12.035, 10.143], [9.737, 10.882, 10.98], [9.842, 10.457, 7.098], [4.684, 13.697, 9.103], [8.494, 5.928, 0.277], [5.846, 6.72, 0.459], [0.122, 12.001, 3.341], [8.386, 1.604, 4.633], [4.025, 10.186, 9.331], [6.12, 11.13, 6.478], [10.252, 4.02, 6.996], [1.89, 7.937, 0.638], [11.051, 0.647, 1.835], [2.453, 12.208, 4.7], [3.315, 7.401, 12.17], [13.887, 2.605, 0.575], [0.148, 4.935, 8.594], [2.171, 11.209, 11.313], [12.832, 2.855, 7.303], [0.87, 1.992, 3.525], [6.392, 6.444, 10.449], [5.053, 3.183, 11.846], [10.035, 6.199, 3.658], [11.055, 12.473, 12.974], [0.752, 7.871, 10.67], [1.95, 4.478, 0.224], [3.12, 0.399, 1.41], [4.944, 10.72, 13.404], [10.517, 5.835, 10.274], [11.102, 6.608, 6.218], [7.346, 5.469, 6.406], [7.966, 8.255, 9.082], [8.879, 8.895, 12.772], [6.953, 0.646, 0.06], [13.894, 8.178, 3.301], [0.499, 11.978, 7.544], [10.12, 12.153, 3.002], [12.003, 2.014, 4.148], [11.746, 9.543, 5.171], [1.555, 8.094, 5.987], [1.363, 1.505, 10.831]]}}, "run_times": ["a learned potential's quench at 0.5 K/ps in LAMMPS, 4 melts to a run, 4 runs (399 to 401 atoms): 4,195 to 4,551 s each on 4 vCPUs (AMD EPYC).", "a learned potential's quench of 6 small cells in LAMMPS (77 atoms): 323 s on 4 vCPUs (AMD EPYC).", "r²SCAN-D3 relaxation, 6 runs (77 to 81 atoms): 315 to 633 s each on 16 vCPUs (Intel Xeon).", "r²SCAN-D3 single point, 6 runs (77 to 81 atoms): 15 to 26 s each on 16 vCPUs (Intel Xeon).", "HSE06 single point, 6 runs (77 to 81 atoms): 53 to 77 s each on 16 vCPUs (Intel Xeon)."]}